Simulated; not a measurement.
{"series": "Diffusion of Cl in place of Si, with one Si vacancy, along grain boundaries of NiSi2 (fluorite)", "what_changes": "the boundary", "about": "These values are gathered from the members' own records, and the series may have further members that aren't given here. A pair of members is compared in the methods that have both. The methods disagree on it if two put it in opposite orders, each by more than any stated margin, and it's otherwise too close to tell if one is within that margin. Signs are counted likewise. A percentage is null where the mean size is within the margin. Agreement between methods doesn't show that they're right.", "quantities": [{"quantity": "migration barrier in the easiest direction, in eV", "methods_and_checks": ["r²SCAN forms and saddles in the DFT code, from a learned potential's search, with the other methods as single points on those structures, scaled to their own lattices. They're at 0 K, with one defect in a small periodic cell. Each migration barrier counts from the lowest state in its own cell, so a boundary that binds the mover can have a higher one than the crystal and still carry more. A migration barrier leaves out the cost of forming the defect. Antisites weren't sought beside a guest, while one of the host's own defects stands for any small group that was found with that atom less or more. Too few measurements could be compared to pass or fail our migration barriers in conducting compounds. The mean error of r²SCAN was 1.56 eV for 3 loosely measured activation energies of guests in films of TiN (205% of their size, with all of ours too high). Such measurements disagree widely, and a film may have open gaps between its grains. "], "members": [{"member": "Σ3 (111)[1-10] symmetric tilt boundary", "r²SCAN": 2.14, "PBEsol": 1.91, "RPBE": 1.87}, {"member": "Σ11 (113)[1-10] symmetric tilt boundary", "r²SCAN": 1.74, "PBEsol": 1.65, "RPBE": 1.41}, {"member": "Σ5 (310)[001] symmetric tilt boundary", "note": "At the boundary a lone Si vacancy's lowest form has antisites in r²SCAN. Those weren't sought systematically beside the guest, so the pair may be only metastable, and its values don't compare with that vacancy's.", "r²SCAN": 1.74, "PBEsol": 1.41, "RPBE": 1.56}, {"member": "Σ5 (210)[001] symmetric tilt boundary", "r²SCAN": 1.84, "PBEsol": 1.6, "RPBE": 1.53}], "agreement": {"margin": 0.05, "all methods": {"on_each_member's_sign": {"agree": 4, "disagree": 0}, "on_each_pair's_order": {"agree": 3, "disagree": 1, "too_close_to_tell": 2}}, "PBEsol against r²SCAN": {"on_each_member's_sign": {"agree": 4, "disagree": 0}, "on_each_pair's_order": {"agree": 4, "disagree": 0, "too_close_to_tell": 2}, "mean_difference": -0.223, "mean_absolute_difference_as_percent_of_the_mean_size": 11.9, "mean_absolute_difference_in_changes_between_members_as_percent_of_their_mean_size": 56.2}, "RPBE against r²SCAN": {"on_each_member's_sign": {"agree": 4, "disagree": 0}, "on_each_pair's_order": {"agree": 4, "disagree": 0, "too_close_to_tell": 2}, "mean_difference": -0.273, "mean_absolute_difference_as_percent_of_the_mean_size": 14.6, "mean_absolute_difference_in_changes_between_members_as_percent_of_their_mean_size": 37.7}}}, {"quantity": "segregation energy of the lowest state, in eV (negative where it's bound)", "methods_and_checks": ["r²SCAN forms and saddles in the DFT code, from a learned potential's search, with the other methods as single points on those structures, scaled to their own lattices. They're at 0 K, with one defect in a small periodic cell. Each migration barrier counts from the lowest state in its own cell, so a boundary that binds the mover can have a higher one than the crystal and still carry more. A migration barrier leaves out the cost of forming the defect. Antisites weren't sought beside a guest, while one of the host's own defects stands for any small group that was found with that atom less or more. Too few measurements could be compared to pass or fail our migration barriers in conducting compounds. The mean error of r²SCAN was 1.56 eV for 3 loosely measured activation energies of guests in films of TiN (205% of their size, with all of ours too high). Such measurements disagree widely, and a film may have open gaps between its grains. "], "members": [{"member": "Σ3 (111)[1-10] symmetric tilt boundary", "r²SCAN": -0.32, "PBEsol": -0.42, "RPBE": -0.76}, {"member": "Σ11 (113)[1-10] symmetric tilt boundary", "r²SCAN": -1.02, "PBEsol": -1.07, "RPBE": -1.09}, {"member": "Σ5 (310)[001] symmetric tilt boundary", "note": "At the boundary a lone Si vacancy's lowest form has antisites in r²SCAN. Those weren't sought systematically beside the guest, so the pair may be only metastable, and its values don't compare with that vacancy's."}, {"member": "Σ5 (210)[001] symmetric tilt boundary", "r²SCAN": -1.28, "PBEsol": -1.21, "RPBE": -1.28}]}, {"quantity": "migration barrier in the easiest direction less the perfect crystal's, in eV", "methods_and_checks": ["r²SCAN forms and saddles in the DFT code, from a learned potential's search, with the other methods as single points on those structures, scaled to their own lattices. They're at 0 K, with one defect in a small periodic cell. Each migration barrier counts from the lowest state in its own cell, so a boundary that binds the mover can have a higher one than the crystal and still carry more. A migration barrier leaves out the cost of forming the defect. Antisites weren't sought beside a guest, while one of the host's own defects stands for any small group that was found with that atom less or more. Too few measurements could be compared to pass or fail our migration barriers in conducting compounds. The mean error of r²SCAN was 1.56 eV for 3 loosely measured activation energies of guests in films of TiN (205% of their size, with all of ours too high). Such measurements disagree widely, and a film may have open gaps between its grains. "], "members": [{"member": "Σ3 (111)[1-10] symmetric tilt boundary", "r²SCAN": 0.34, "PBEsol": 0.3, "RPBE": 0.32}, {"member": "Σ11 (113)[1-10] symmetric tilt boundary", "r²SCAN": -0.06, "PBEsol": 0.05, "RPBE": -0.14}, {"member": "Σ5 (310)[001] symmetric tilt boundary", "note": "At the boundary a lone Si vacancy's lowest form has antisites in r²SCAN. Those weren't sought systematically beside the guest, so the pair may be only metastable, and its values don't compare with that vacancy's.", "r²SCAN": -0.05, "PBEsol": -0.19, "RPBE": 0.01}, {"member": "Σ5 (210)[001] symmetric tilt boundary", "r²SCAN": 0.04, "PBEsol": -0.01, "RPBE": -0.02}], "agreement": {"margin": 0.05, "all methods": {"on_each_member's_sign": {"agree": 1, "disagree": 0, "too_close_to_tell": 3}, "on_each_pair's_order": {"agree": 3, "disagree": 2, "too_close_to_tell": 1}}, "PBEsol against r²SCAN": {"on_each_member's_sign": {"agree": 1, "disagree": 0, "too_close_to_tell": 3}, "on_each_pair's_order": {"agree": 4, "disagree": 1, "too_close_to_tell": 1}, "mean_difference": -0.03, "mean_absolute_difference_as_percent_of_the_mean_size": 69.4, "mean_absolute_difference_in_changes_between_members_as_percent_of_their_mean_size": 58.9}, "RPBE against r²SCAN": {"on_each_member's_sign": {"agree": 2, "disagree": 0, "too_close_to_tell": 2}, "on_each_pair's_order": {"agree": 4, "disagree": 0, "too_close_to_tell": 2}, "mean_difference": -0.025, "mean_absolute_difference_as_percent_of_the_mean_size": 44.9, "mean_absolute_difference_in_changes_between_members_as_percent_of_their_mean_size": 35.7}}}, {"quantity": "activation energy of that mover's dilute flux in the easiest direction less the perfect crystal's, in eV (with the segregation energy counted)", "methods_and_checks": ["r²SCAN forms and saddles in the DFT code, from a learned potential's search, with the other methods as single points on those structures, scaled to their own lattices. They're at 0 K, with one defect in a small periodic cell. Each migration barrier counts from the lowest state in its own cell, so a boundary that binds the mover can have a higher one than the crystal and still carry more. A migration barrier leaves out the cost of forming the defect. Antisites weren't sought beside a guest, while one of the host's own defects stands for any small group that was found with that atom less or more. Too few measurements could be compared to pass or fail our migration barriers in conducting compounds. The mean error of r²SCAN was 1.56 eV for 3 loosely measured activation energies of guests in films of TiN (205% of their size, with all of ours too high). Such measurements disagree widely, and a film may have open gaps between its grains. "], "members": [{"member": "Σ3 (111)[1-10] symmetric tilt boundary", "r²SCAN": 0.01, "PBEsol": -0.12, "RPBE": -0.44}, {"member": "Σ11 (113)[1-10] symmetric tilt boundary", "r²SCAN": -1.09, "PBEsol": -1.03, "RPBE": -1.23}, {"member": "Σ5 (310)[001] symmetric tilt boundary", "note": "At the boundary a lone Si vacancy's lowest form has antisites in r²SCAN. Those weren't sought systematically beside the guest, so the pair may be only metastable, and its values don't compare with that vacancy's."}, {"member": "Σ5 (210)[001] symmetric tilt boundary", "r²SCAN": -1.24, "PBEsol": -1.22, "RPBE": -1.3}]}]}